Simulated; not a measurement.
{"series": "Pairs of S on a site of N with a defect on a site of Al in wurtzite AlN, at the charge +1", "what_changes": "the partner", "about": "These values are gathered from the members' own records, and the series may have further members that aren't given here. A pair of members is compared in the methods that have both. The methods disagree on it if two put it in opposite orders, each by more than any stated margin, and it's otherwise too close to tell if one is within that margin. Signs are counted likewise. A percentage is null where the mean size is within the margin. Agreement between methods doesn't show that they're right.", "quantities": [{"quantity": "the relaxation volume with the Fermi level tied to the conduction band's edge, in Å³", "methods_and_checks": ["Plane-wave PAW DFT, from supercells' stresses, with each method on its own lattice. Against measurements, and as a share of their mean size, HSE06 missed the volumes of 12 dopants in Si, Ge, GaAs and diamond by 20% on average, the pressure shifts of 16 levels in Si, Ge, GaAs and InP by 19%, and the traceless dipoles of 6 defects in Si and diamond by 26%, with every clear sign right. Most of those levels' shifts are largely the band's own. No other host was checked, and so no oxide or nitride."], "members": [{"member": "B on a site of Al", "HSE06": 8.9, "DD-r²SCAN": 9.2, "r²SCAN": 9.1}, {"member": "Be on a site of Al", "HSE06": 16.6, "DD-r²SCAN": 16.9, "r²SCAN": 16.2}, {"member": "Ca on a site of Al", "HSE06": 30.6, "DD-r²SCAN": 30.7, "r²SCAN": 30.6}, {"member": "Ga on a site of Al", "HSE06": 20.8, "DD-r²SCAN": 20.7, "r²SCAN": 20.8}, {"member": "Hf on a site of Al", "HSE06": 27.5, "DD-r²SCAN": 27.6, "r²SCAN": 27.5}, {"member": "Li on a site of Al", "HSE06": 20.2, "DD-r²SCAN": 20.4, "r²SCAN": 20.0}, {"member": "Mg on a site of Al", "HSE06": 23.3, "DD-r²SCAN": 23.3, "r²SCAN": 23.2}, {"member": "Sc on a site of Al", "HSE06": 25.6, "DD-r²SCAN": 25.7, "r²SCAN": 25.7}, {"member": "Si on a site of Al", "HSE06": 17.9, "DD-r²SCAN": 17.9, "r²SCAN": 18.0}, {"member": "Ti on a site of Al", "HSE06": 22.8, "DD-r²SCAN": 23.0, "r²SCAN": 22.8}, {"member": "Zn on a site of Al", "HSE06": 22.3, "DD-r²SCAN": 22.4, "r²SCAN": 21.5}, {"member": "Zr on a site of Al", "HSE06": 28.3, "DD-r²SCAN": 28.5, "r²SCAN": 28.6}], "agreement": {"margin": 0.7, "all methods": {"on_each_member's_sign": {"agree": 12, "disagree": 0}, "on_each_pair's_order": {"agree": 62, "disagree": 0, "too_close_to_tell": 4}}, "DD-r²SCAN against HSE06": {"on_each_member's_sign": {"agree": 12, "disagree": 0}, "on_each_pair's_order": {"agree": 63, "disagree": 0, "too_close_to_tell": 3}, "mean_difference": 0.125, "mean_absolute_difference_as_percent_of_the_mean_size": 0.6, "mean_absolute_difference_in_changes_between_members_as_percent_of_their_mean_size": 2.1}, "r²SCAN against HSE06": {"on_each_member's_sign": {"agree": 12, "disagree": 0}, "on_each_pair's_order": {"agree": 62, "disagree": 0, "too_close_to_tell": 4}, "mean_difference": -0.0667, "mean_absolute_difference_as_percent_of_the_mean_size": 0.8, "mean_absolute_difference_in_changes_between_members_as_percent_of_their_mean_size": 4.6}}}]}